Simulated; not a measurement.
{"material": "P4₂/mnm GeO₂(100) on I4/mmm Ba₂ZrO₄(001)", "family": "junctions of semiconductors and insulators", "design": {"substrate": "Ba2ZrO4", "film": "GeO2", "fit": 1}, "method": "One abrupt interface between two stoichiometric slabs in vacuum, at 0 K, with the film strained to the substrate. Indices are on the axes of each space group's standard setting. Each crystal was relaxed beforehand in r²SCAN+rVV10 in VASP. The learned potential PET-MAD ranked its faces and endings, and with D3 chose the arrangement, and but for magnetic metals and some other magnets set the film's thinning and inner displacements and each slab's far face, which DFT holds as they are. r²SCAN+rVV10 in our DFT code (PAW, 480 eV, dipole correction) relaxed up to 6 Å on each side of the interface, and the same atoms of each slab alone, for up to three pairs of endings. The values are those of the pair with the highest work of separation less the cost of its two cuts, which is the potential's less what the bare slabs gain in DFT. Band edges are those of the unstrained bulk crystals in HSE06, plus any spin–orbit shift from r²SCAN in VASP, lined up by the atoms' potentials in each slab's middle, and followed to the interface along any field there.", "check_against_measurements": {"summary": "The valence offsets were compared with published measurements on 103 pairs, whatever face was measured, and the conduction offsets on 40, many of them derived from measured gaps. They were 0.91 and 0.93 eV off (root mean square). Half of the valence offsets were within 0.38 eV, but 19 missed by over 1 eV, and the worst by 3.9 eV. Sorted afterwards, those with a face that is said to be made neutral by a partly filled plane, or with a warning of a field, did no better than predicting no change, and those with a gap of over 6 eV were about 1.2 eV off. The work and the dipole are unchecked. About a fifth of the library was added after this comparison: most of its magnets, ordered alloys and semimetals, every crystal of over 24 atoms, and those with Pr, Nd or a noble gas.", "properties": {"valence offset": {"bar": "missed, with a mean error in a change of 0.92 eV, against a bar of 0.35 and 1.76 for predicting no change", "least_change_taken_as_resolved": "0.95 eV"}, "conduction offset": {"bar": "missed, with a mean error in a change of 0.70 eV, against a bar of 0.35 and 1.42 for predicting no change", "least_change_taken_as_resolved": "0.95 eV"}}}, "known_limit": "Our DFT code often warns that a k-mesh, which is shifted off Γ, lacks the crystal's symmetry. For 107 bulk crystals with that warning, the HSE06 gaps were within 0.1 eV of VASP's. Its effect on the slabs is untested.", "warnings": ["Nothing tests how far the two crystals would react in time, or whether this interface could be grown. Other faces, endings or oxygen contents can give very different values."], "caution": "Some of these results are doubtful; see the notes after them.", "substrate": {"formula": "Ba2ZrO4", "space_group": "I4/mmm", "lattice_lengths_A": [4.182, 4.182, 13.431], "face": "(001)", "cells_in_the_ending": 1, "outer_planes_before_relaxing": "BaO, ZrO₂ at 2.1 Å", "on_the_relaxed_bare_face": "each element's outermost atom lies at a depth of 0.0 Å for O, 0.1 Å for Ba and 2.1 Å for Zr", "hse06_gap_eV": 4.61, "r2scan_rvv10_gap_without_spin_orbit_coupling_eV": 3.61, "spin_orbit_coupling_included": true, "bare_ionisation_energy_eV": 4.74, "bare_electron_affinity_eV": 0.13}, "film": {"formula": "GeO2", "space_group": "P4_2/mnm", "lattice_lengths_A": [4.4, 4.4, 2.875], "face": "(100)", "cells_in_the_ending": 1, "outer_planes_before_relaxing": "O, Ge at 0.9 Å, O at 1.7 Å, O at 2.2 Å", "on_the_relaxed_bare_face": "each element's outermost atom lies at a depth of 0.0 Å for O and 1.0 Å for Ge", "note": "The lattice lengths are the unstrained crystal's, and the bare levels the strained film's.", "hse06_gap_eV": 3.75, "r2scan_rvv10_gap_without_spin_orbit_coupling_eV": 2.51, "spin_orbit_coupling_included": true, "bare_ionisation_energy_eV": 9.54, "bare_electron_affinity_eV": 5.8}, "fit": "4 cells of GeO₂(100) on 3 of Ba₂ZrO₄(001), with [001] along [1-10], in 52.5 Å² and 159 atoms; the film is strained by +2.8% and +0.8% in the plane and −1.9% along its normal", "values": {"valence_offset_eV": -2.86, "conduction_offset_eV": -3.72, "work_of_separation_J_per_m2": 0.49, "shortest_distance_across_A": 2.95, "interface_dipole_eV": 1.94, "alignment": "staggered (type II), with the lower conduction edge in GeO₂ and the higher valence edge in Ba₂ZrO₄"}, "standard_errors": {}, "definitions": {"valence_offset_eV": "The film's valence edge less the substrate's.", "conduction_offset_eV": "The film's conduction edge less the substrate's.", "work_of_separation_J_per_m2": "The energy to part the interface into two relaxed slabs, with the film still strained.", "shortest_distance_across_A": "The shortest distance between an atom of the substrate and one of the film.", "interface_dipole_eV": "How far joining raises the film's levels against the substrate's, from where a common vacuum level puts them."}, "search": ["the learned potential PET-MAD, with D3's dispersion, relaxed 32 placings, and has a work of separation of 0.80 J/m² for this one", "Ba₂ZrO₄ ends, before relaxing and in one cell of its face, in BaO, ZrO₂ at 2.1 Å", "GeO₂ ends, before relaxing and in one cell of its face, in O, Ge at 0.9 Å, O at 1.7 Å, O at 2.2 Å"], "other_endings": [], "bonding": "shortest distance across 2.95 Å (O–Ba, the film's atom first); contacts within 1.17 times their covalent radii and 0.7 Å of both atoms' shortest: O–Ba 5.7 per nm² at 2.95–3.18 Å, Ge–Ba 1.9 per nm² at 3.76 Å", "structure": {"cell_A": [[4.182, 4.182, 0.0], [-8.363, 4.182, 0.0], [0.0, 0.0, 50.4]], "symbols": "O Ba Zr O O Ba O O Ba Zr O O Ba O O Ba Zr O O Ba O O Ba Zr O O Ba O O Ba Zr O O Ba O O Ba Zr O O Ba O O Ba Zr O O Ba O O Ba Zr O O Ba O O Ba Zr O O Ba O O Ge O O Ge O O Ge O O Ge O O Ge O O Ge O O Ge O O Ge O O Ge O O Ge O O Ge O O Ge O O Ge O O Ge O O Ge O O Ge O O Ge O O Ge O O Ge O O Ge O O Ge O O Ge O O Ge O O Ge O O Ge O O Ge O O Ge O O Ge O O Ge O O Ge O O Ge O O Ge O", "substrate_atoms": 63, "positions_from_the_learned_potential_A": [[-4.19, 4.19, 6.53], [-2.09, 6.28, 6.65], [-4.18, 4.18, 8.6], [-2.1, 4.18, 8.6], [-4.19, 6.27, 8.6], [-2.09, 6.27, 10.61], [-4.19, 4.19, 10.75], [-2.09, 6.27, 13.21], [-4.18, 4.18, 13.35], [-2.09, 6.27, 15.33], [-4.18, 6.27, 15.33], [-2.09, 4.18, 15.33], [-4.18, 4.18, 17.31], [-2.09, 6.27, 17.45], [-4.13, 4.13, 19.87], [-2.07, 6.25, 20.1], [-4.19, 4.18, 22.08], [-2.08, 4.18, 22.11], [-4.17, 6.27, 21.89], [-2.09, 6.11, 24.13], [-4.21, 4.43, 24.09], [4.17, 4.19, 6.53], [-6.27, 6.28, 6.65], [-0.0, 0.0, 8.6], [-6.28, 4.18, 8.6], [-0.01, 2.09, 8.6], [2.09, 2.09, 10.61], [-0.01, 0.01, 10.75], [2.09, 2.09, 13.21], [0.0, 0.0, 13.35], [2.09, 2.09, 15.33], [-0.0, 2.09, 15.33], [-6.27, 4.18, 15.33], [0.0, 0.0, 17.31], [2.09, 2.09, 17.45], [0.04, 0.05, 19.8], [-6.28, 6.25, 20.08], [-4.18, 8.34, 22.02], [-6.27, 4.17, 21.99], [0.0, 2.09, 21.96], [-6.3, 6.24, 24.12], [-0.07, 0.05, 24.02], [-0.01, 4.19, 6.53], [-2.09, 2.09, 6.65], [-0.0, 4.18, 8.6], [2.09, 4.18, 8.6], [-0.01, 6.27, 8.6], [-2.09, 2.09, 10.61], [-0.01, 4.19, 10.75], [-2.09, 2.09, 13.21], [-0.0, 4.18, 13.35], [-2.09, 2.09, 15.33], [0.0, 6.27, 15.33], [2.09, 4.18, 15.33], [-0.0, 4.18, 17.31], [-2.09, 2.09, 17.45], [-0.05, 4.25, 19.86], [-2.1, 2.1, 20.09], [0.01, 4.15, 22.05], [2.09, 4.19, 21.91], [-4.17, 2.09, 22.13], [-2.09, 1.95, 24.08], [0.15, 4.16, 24.08], [-1.56, 1.69, 43.87], [1.93, 4.47, 42.9], [-0.45, 0.58, 42.11], [1.05, 5.35, 41.56], [-2.71, 2.84, 40.73], [2.97, 3.44, 39.88], [-1.74, 1.87, 39.43], [1.99, 4.41, 38.57], [-0.56, 0.69, 37.7], [1.01, 5.39, 37.28], [-2.71, 2.84, 36.41], [2.97, 3.43, 35.54], [-1.73, 1.86, 35.13], [1.99, 4.41, 34.25], [-0.56, 0.69, 33.38], [1.01, 5.39, 32.97], [-2.71, 2.84, 32.09], [2.98, 3.43, 31.2], [-1.74, 1.87, 30.77], [1.99, 4.41, 29.96], [-0.53, 0.65, 29.06], [1.12, 5.28, 28.55], [-2.76, 2.9, 27.78], [3.14, 3.2, 26.77], [-2.61, 6.91, 43.87], [-3.3, 5.52, 42.9], [-1.49, 5.81, 42.11], [-4.17, 6.39, 41.56], [-3.76, 8.07, 40.73], [-2.26, 4.48, 39.88], [-2.78, 7.09, 39.43], [-3.23, 5.45, 38.57], [-1.6, 5.92, 37.7], [-4.21, 6.44, 37.28], [-3.76, 8.07, 36.41], [-2.25, 4.47, 35.54], [-2.78, 7.09, 35.13], [-3.23, 5.45, 34.25], [-1.6, 5.92, 33.38], [-4.21, 6.44, 32.97], [-3.76, 8.07, 32.09], [-2.25, 4.47, 31.2], [-2.78, 7.09, 30.77], [-3.22, 5.46, 29.95], [-1.56, 5.88, 29.05], [-4.1, 6.33, 28.55], [-3.84, 8.13, 27.75], [-2.03, 4.26, 26.74], [0.53, 3.78, 43.87], [-0.16, 2.38, 42.9], [1.64, 2.67, 42.11], [-1.04, 3.26, 41.56], [-0.62, 4.93, 40.73], [0.88, 1.35, 39.88], [0.35, 3.96, 39.43], [-0.1, 2.32, 38.57], [1.54, 2.78, 37.7], [-1.08, 3.3, 37.28], [-0.62, 4.93, 36.41], [0.88, 1.34, 35.54], [0.36, 3.95, 35.13], [-0.1, 2.32, 34.25], [1.54, 2.78, 33.38], [-1.08, 3.3, 32.97], [-0.62, 4.93, 32.09], [0.89, 1.33, 31.2], [0.35, 3.96, 30.77], [-0.1, 2.32, 29.96], [1.56, 2.74, 29.08], [-0.97, 3.19, 28.55], [-0.65, 4.96, 27.77], [1.09, 1.16, 26.77], [-4.7, 4.82, 43.87], [-5.39, 3.43, 42.9], [-3.58, 3.72, 42.11], [-6.26, 4.3, 41.56], [-5.85, 5.98, 40.73], [-4.35, 2.39, 39.88], [-4.87, 5.0, 39.43], [-5.33, 3.36, 38.57], [-3.69, 3.83, 37.7], [-6.31, 4.35, 37.28], [-5.85, 5.98, 36.41], [-4.35, 2.38, 35.54], [-4.87, 5.0, 35.13], [-5.33, 3.36, 34.25], [-3.69, 3.83, 33.38], [-6.31, 4.35, 32.97], [-5.85, 5.98, 32.09], [-4.34, 2.38, 31.19], [-4.87, 5.01, 30.76], [-5.32, 3.36, 29.95], [-3.66, 3.8, 29.06], [-6.2, 4.23, 28.55], [-5.89, 6.01, 27.83], [-4.11, 2.16, 26.73]], "relaxed_positions_A": [[-4.19, 4.19, 6.53], [-2.09, 6.28, 6.65], [-4.18, 4.18, 8.6], [-2.1, 4.18, 8.6], [-4.19, 6.27, 8.6], [-2.09, 6.27, 10.61], [-4.19, 4.19, 10.75], [-2.09, 6.27, 13.21], [-4.18, 4.18, 13.35], [-2.09, 6.27, 15.33], [-4.18, 6.27, 15.33], [-2.09, 4.18, 15.33], [-4.18, 4.18, 17.31], [-2.09, 6.27, 17.45], [-4.12, 4.13, 19.93], [-2.07, 6.26, 20.08], [-4.19, 4.19, 22.08], [-2.08, 4.18, 22.14], [-4.16, 6.27, 21.96], [-2.1, 6.23, 24.14], [-4.25, 4.33, 24.12], [4.17, 4.19, 6.53], [-6.27, 6.28, 6.65], [-0.0, 0.0, 8.6], [-6.28, 4.18, 8.6], [-0.01, 2.09, 8.6], [2.09, 2.09, 10.61], [-0.01, 0.01, 10.75], [2.09, 2.09, 13.21], [0.0, 0.0, 13.35], [2.09, 2.09, 15.33], [0.0, 2.09, 15.33], [-6.27, 4.18, 15.33], [0.0, 0.0, 17.31], [2.09, 2.09, 17.45], [-0.01, 0.03, 19.9], [-6.28, 6.28, 20.08], [-4.16, 8.35, 22.06], [-6.26, 4.19, 21.98], [-0.0, 2.09, 22.08], [-6.27, 6.28, 24.09], [0.08, -0.08, 24.09], [-0.01, 4.19, 6.53], [-2.09, 2.09, 6.65], [-0.0, 4.18, 8.6], [2.09, 4.18, 8.6], [-0.01, 6.27, 8.6], [-2.09, 2.09, 10.61], [-0.01, 4.19, 10.75], [-2.09, 2.09, 13.21], [0.0, 4.18, 13.35], [-2.09, 2.09, 15.33], [0.0, 6.27, 15.33], [2.09, 4.18, 15.33], [0.0, 4.18, 17.31], [-2.09, 2.09, 17.45], [-0.01, 4.2, 19.96], [-2.09, 2.1, 20.09], [0.01, 4.18, 22.11], [2.1, 4.2, 22.07], [-4.17, 2.09, 22.15], [-2.1, 2.07, 24.07], [0.08, 4.15, 24.17], [-1.56, 1.67, 43.76], [1.93, 4.46, 42.8], [-0.45, 0.57, 42.0], [1.06, 5.33, 41.45], [-2.71, 2.83, 40.62], [2.97, 3.42, 39.77], [-1.74, 1.85, 39.33], [1.99, 4.39, 38.47], [-0.55, 0.68, 37.59], [1.01, 5.38, 37.18], [-2.71, 2.83, 36.31], [2.97, 3.41, 35.44], [-1.73, 1.84, 35.02], [1.99, 4.39, 34.15], [-0.55, 0.68, 33.28], [1.01, 5.38, 32.86], [-2.71, 2.83, 31.99], [2.97, 3.42, 31.12], [-1.74, 1.86, 30.68], [1.99, 4.4, 29.84], [-0.52, 0.63, 28.98], [1.12, 5.27, 28.44], [-2.78, 2.91, 27.67], [3.09, 3.21, 26.7], [-2.61, 6.9, 43.76], [-3.3, 5.5, 42.8], [-1.49, 5.79, 42.0], [-4.17, 6.38, 41.45], [-3.76, 8.06, 40.62], [-2.26, 4.47, 39.77], [-2.78, 7.08, 39.33], [-3.23, 5.44, 38.47], [-1.6, 5.9, 37.59], [-4.21, 6.43, 37.18], [-3.76, 8.05, 36.31], [-2.25, 4.46, 35.44], [-2.78, 7.07, 35.02], [-3.23, 5.44, 34.15], [-1.6, 5.9, 33.28], [-4.21, 6.43, 32.86], [-3.76, 8.05, 31.99], [-2.26, 4.47, 31.12], [-2.78, 7.08, 30.68], [-3.22, 5.44, 29.83], [-1.55, 5.85, 28.97], [-4.1, 6.31, 28.45], [-3.85, 8.12, 27.62], [-2.08, 4.3, 26.67], [0.53, 3.76, 43.76], [-0.16, 2.37, 42.8], [1.64, 2.66, 42.0], [-1.03, 3.24, 41.45], [-0.62, 4.92, 40.62], [0.88, 1.33, 39.77], [0.36, 3.94, 39.33], [-0.1, 2.3, 38.47], [1.54, 2.77, 37.59], [-1.08, 3.29, 37.18], [-0.62, 4.92, 36.31], [0.88, 1.32, 35.44], [0.36, 3.94, 35.02], [-0.1, 2.3, 34.15], [1.54, 2.77, 33.28], [-1.08, 3.29, 32.86], [-0.62, 4.92, 31.99], [0.87, 1.33, 31.12], [0.34, 3.95, 30.68], [-0.1, 2.3, 29.83], [1.57, 2.72, 29.01], [-0.97, 3.18, 28.43], [-0.65, 4.96, 27.64], [1.06, 1.17, 26.7], [-4.7, 4.81, 43.76], [-5.39, 3.41, 42.8], [-3.58, 3.7, 42.0], [-6.26, 4.29, 41.45], [-5.85, 5.96, 40.62], [-4.35, 2.38, 39.77], [-4.87, 4.99, 39.33], [-5.32, 3.35, 38.47], [-3.69, 3.81, 37.59], [-6.3, 4.33, 37.18], [-5.85, 5.96, 36.31], [-4.34, 2.37, 35.44], [-4.87, 4.98, 35.02], [-5.32, 3.35, 34.15], [-3.69, 3.81, 33.28], [-6.3, 4.33, 32.86], [-5.85, 5.96, 31.99], [-4.35, 2.38, 31.12], [-4.88, 5.0, 30.68], [-5.32, 3.34, 29.83], [-3.65, 3.77, 28.99], [-6.2, 4.22, 28.45], [-5.89, 5.99, 27.73], [-4.15, 2.2, 26.65]], "largest_force_eV_per_A": 0.052}, "notes_on_the_results": {"warnings": ["The slab of GeO₂ carries a field, by which its levels are put 0.17 eV lower at the interface than in its middle. The values are less sure for that."]}, "run_times": ["structure search with the learned potential PET-MAD and D3 (159 atoms): 416 s on 16 vCPUs (AMD EPYC).", "r²SCAN+rVV10 potentials and edges of a bulk crystal in our DFT code, 2 runs (6 to 7 atoms): 4 to 8 s each on 16 vCPUs (AMD EPYC).", "HSE06 band edges of a bulk crystal in our DFT code, 2 runs (6 to 7 atoms): 5 to 9 s each on 16 vCPUs (AMD EPYC).", "r²SCAN+rVV10 relaxation of a slab in our DFT code, 3 runs (63 to 159 atoms): 49 to 586 s each on 16 vCPUs (AMD EPYC, Intel Xeon).", "r²SCAN+rVV10 single point of a slab in our DFT code, 3 runs (63 to 159 atoms): 49 to 149 s each on 16 vCPUs (AMD EPYC)."]}